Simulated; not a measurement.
{"material": "Pnna GeAsSe(001) on Pm-3m KHgF₃(100)", "family": "junctions of semiconductors and insulators", "design": {"substrate": "KHgF3", "film": "GeAsSe", "fit": 1}, "method": "One abrupt interface between two stoichiometric slabs in vacuum, at 0 K, with the film strained to the substrate. Indices are on the axes of each space group's standard setting. Each crystal was relaxed beforehand in r²SCAN+rVV10 in VASP. The learned potential PET-MAD ranked its faces and endings, and with D3 chose the arrangement, and but for magnetic metals and some other magnets set the film's thinning and inner displacements and each slab's far face, which DFT holds as they are. r²SCAN+rVV10 in our DFT code (PAW, 480 eV, dipole correction) relaxed up to 6 Å on each side of the interface, and the same atoms of each slab alone, for up to three pairs of endings. The values are those of the pair with the highest work of separation less the cost of its two cuts, which is the potential's less what the bare slabs gain in DFT. Band edges are those of the unstrained bulk crystals in HSE06, plus any spin–orbit shift from r²SCAN in VASP, lined up by the atoms' potentials in each slab's middle, and followed to the interface along any field there.", "check_against_measurements": {"summary": "The valence offsets were compared with published measurements on 103 pairs, whatever face was measured, and the conduction offsets on 40, many of them derived from measured gaps. They were 0.91 and 0.93 eV off (root mean square). Half of the valence offsets were within 0.38 eV, but 19 missed by over 1 eV, and the worst by 3.9 eV. Sorted afterwards, those with a face that is said to be made neutral by a partly filled plane, or with a warning of a field, did no better than predicting no change, and those with a gap of over 6 eV were about 1.2 eV off. The work and the dipole are unchecked. About a fifth of the library was added after this comparison: most of its magnets, ordered alloys and semimetals, every crystal of over 24 atoms, and those with Pr, Nd or a noble gas.", "properties": {"valence offset": {"bar": "missed, with a mean error in a change of 0.92 eV, against a bar of 0.35 and 1.76 for predicting no change", "least_change_taken_as_resolved": "0.95 eV"}, "conduction offset": {"bar": "missed, with a mean error in a change of 0.70 eV, against a bar of 0.35 and 1.42 for predicting no change", "least_change_taken_as_resolved": "0.95 eV"}}}, "warnings": ["Nothing tests how far the two crystals would react in time, or whether this interface could be grown. Other faces, endings or oxygen contents can give very different values."], "caution": "Some of these results are doubtful; see the notes after them.", "substrate": {"formula": "KHgF3", "space_group": "Pm-3m", "lattice_lengths_A": [4.51, 4.51, 4.51], "face": "(100)", "cells_in_the_ending": 1, "outer_planes_before_relaxing": "HgF₂, KF at 2.3 Å", "on_the_relaxed_bare_face": "each element's outermost atom lies at a depth of 0.0 Å for F, 0.2 Å for Hg and 2.4 Å for K", "hse06_gap_eV": 2.17, "r2scan_rvv10_gap_without_spin_orbit_coupling_eV": 1.03, "spin_orbit_coupling_included": true, "bare_ionisation_energy_eV": 6.48, "bare_electron_affinity_eV": 4.32}, "film": {"formula": "GeAsSe", "space_group": "Pnna", "lattice_lengths_A": [5.091, 10.189, 11.843], "face": "(001)", "cells_in_the_ending": 1, "outer_planes_before_relaxing": "As₂Se₂, Ge₃ at 1.6 Å, Ge at 1.8 Å", "on_the_relaxed_bare_face": "each element's outermost atom lies at a depth of 0.0 Å for Se, 0.3 Å for As and 1.5 Å for Ge", "note": "The lattice lengths are the unstrained crystal's, and the bare levels the strained film's.", "hse06_gap_eV": 2.28, "r2scan_rvv10_gap_without_spin_orbit_coupling_eV": 1.83, "spin_orbit_coupling_included": true, "bare_ionisation_energy_eV": 6.01, "bare_electron_affinity_eV": 3.73}, "fit": "2 cells of GeAsSe(001) on 5 of KHgF₃(100), with [010] along [012], in 101.7 Å² and 221 atoms; the film is strained by −0.9% and −1.0% in the plane and +1.1% along its normal", "values": {"valence_offset_eV": -0.24, "conduction_offset_eV": -0.13, "work_of_separation_J_per_m2": 0.57, "shortest_distance_across_A": 2.47, "interface_dipole_eV": -0.72, "alignment": "between types I and II, as the two conduction edges are nearly level"}, "standard_errors": {}, "definitions": {"valence_offset_eV": "The film's valence edge less the substrate's.", "conduction_offset_eV": "The film's conduction edge less the substrate's.", "work_of_separation_J_per_m2": "The energy to part the interface into two relaxed slabs, with the film still strained.", "shortest_distance_across_A": "The shortest distance between an atom of the substrate and one of the film.", "interface_dipole_eV": "How far joining raises the film's levels against the substrate's, from where a common vacuum level puts them."}, "search": ["the learned potential PET-MAD, with D3's dispersion, relaxed 32 placings of 2 pairs of endings, and has a work of separation of 0.48 J/m² for this one", "KHgF₃ ends, before relaxing and in one cell of its face, in HgF₂, KF at 2.3 Å", "GeAsSe ends, before relaxing and in one cell of its face, in As₂Se₂, Ge₃ at 1.6 Å, Ge at 1.8 Å"], "other_endings": ["in the same DFT with KHgF₃ ending in KF, HgF₂ at 2.3 Å, which ranks 0.31 J/m² behind: valence offset +0.77 eV, conduction offset +0.88 eV, dipole +0.50 eV and work of separation 0.26 J/m², with a bare ionisation energy of 6.27 eV for KHgF₃ and Se–F nearest across (its joined cell's furthest atom, of F, moved 2.12 Å; less sure, for a rearranged joined cell and a rearranged bare slab)"], "bonding": "shortest distance across 2.47 Å (As–F, the film's atom first); contacts within 1.17 times their covalent radii and 0.7 Å of both atoms' shortest: As–Hg 2.0 per nm² at 2.57–2.76 Å", "structure": {"cell_A": [[4.51, 9.02, 0.0], [-9.02, 4.51, 0.0], [0.0, 0.0, 57.6]], "symbols": "K F Hg F F K F Hg F F K F Hg F F K F Hg F F K F Hg F F K F Hg F F K F Hg F F K F Hg F F K F Hg F F K F Hg F F K F Hg F F K F Hg F F K F Hg F F K F Hg F F K F Hg F F K F Hg F F K F Hg F F K F Hg F F K F Hg F F K F Hg F F K F Hg F F K F Hg F F K F Hg F F K F Hg F F K F Hg F F Se Se As As Ge Ge Ge Ge As As Se Se Se Se As As Ge Ge Ge Ge As As Se Se Se Se As As Ge Ge Ge Ge As As Se Se Se Se As As Ge Ge Ge Ge As As Se Se Se Se As As Ge Ge Ge Ge As As Se Se Se Se As As Ge Ge Ge Ge As As Se Se Se Se As As Ge Ge Ge Ge As As Se Se Se Se As As Ge Ge Ge Ge As As Se Se", "substrate_atoms": 125, "positions_from_the_learned_potential_A": [[-4.63, 4.2, 7.44], [-2.38, 7.48, 7.08], [-2.45, 6.67, 9.16], [-4.7, 6.42, 8.84], [-2.76, 4.45, 9.68], [-4.79, 4.52, 11.49], [-1.78, 6.75, 11.33], [-2.26, 6.77, 13.55], [-4.51, 6.77, 13.55], [-2.26, 4.51, 13.55], [-4.51, 4.51, 15.81], [-2.26, 6.77, 15.81], [-2.26, 6.77, 18.07], [-4.51, 6.77, 18.07], [-2.26, 4.51, 18.07], [-4.51, 4.51, 20.32], [-2.26, 6.77, 20.32], [-2.26, 6.77, 22.58], [-4.51, 6.77, 22.58], [-2.26, 4.51, 22.58], [-4.48, 4.63, 24.58], [-2.76, 6.72, 24.93], [-2.16, 6.72, 27.03], [-4.58, 7.37, 27.16], [-2.27, 4.36, 26.64], [-4.63, 8.71, 7.44], [-2.38, 11.99, 7.08], [-2.45, 11.18, 9.16], [-4.7, 10.93, 8.84], [-2.76, 8.96, 9.68], [-4.79, 9.03, 11.49], [-1.78, 11.26, 11.33], [-2.26, 11.28, 13.55], [-4.51, 11.28, 13.55], [-2.26, 9.02, 13.55], [-4.51, 9.02, 15.81], [-2.26, 11.28, 15.81], [-2.26, 11.28, 18.07], [-4.51, 11.28, 18.07], [-2.26, 9.02, 18.07], [-4.51, 9.02, 20.32], [-2.26, 11.28, 20.32], [-2.26, 11.28, 22.58], [-4.51, 11.28, 22.58], [-2.26, 9.02, 22.58], [-4.51, 9.0, 24.81], [-3.0, 11.21, 24.73], [-2.07, 11.2, 26.78], [-4.79, 10.89, 27.39], [-1.89, 9.08, 26.63], [-4.63, 13.22, 7.44], [-6.89, 7.48, 7.08], [-6.96, 6.67, 9.16], [-0.19, 1.91, 8.84], [-7.27, 4.45, 9.68], [4.23, 9.03, 11.49], [-6.29, 6.75, 11.33], [-6.77, 6.77, 13.55], [-0.0, 2.26, 13.55], [-6.77, 4.51, 13.55], [0.0, 0.0, 15.81], [-6.77, 6.77, 15.81], [-6.77, 6.77, 18.07], [-0.0, 2.26, 18.07], [-6.77, 4.51, 18.07], [0.0, 0.0, 20.32], [-6.77, 6.77, 20.32], [-6.77, 6.77, 22.58], [-0.0, 2.26, 22.58], [-6.77, 4.51, 22.58], [-8.88, 4.55, 24.7], [-6.45, 6.36, 24.75], [-6.65, 6.8, 26.97], [0.3, 1.91, 26.81], [-6.63, 4.27, 26.82], [-0.12, 4.2, 7.44], [2.13, 7.48, 7.08], [2.06, 6.67, 9.16], [-0.19, 6.42, 8.84], [1.76, 4.45, 9.68], [-0.28, 4.52, 11.49], [2.73, 6.75, 11.33], [2.26, 6.77, 13.55], [-0.0, 6.77, 13.55], [2.26, 4.51, 13.55], [-0.0, 4.51, 15.81], [2.26, 6.77, 15.81], [2.26, 6.77, 18.07], [-0.0, 6.77, 18.07], [2.26, 4.51, 18.07], [-0.0, 4.51, 20.32], [2.26, 6.77, 20.32], [2.26, 6.77, 22.58], [-0.0, 6.77, 22.58], [2.26, 4.51, 22.58], [-0.12, 4.28, 24.7], [2.58, 7.33, 24.78], [2.1, 6.66, 26.87], [-0.0, 6.63, 26.09], [2.09, 4.49, 26.1], [-0.12, 8.71, 7.44], [-2.38, 2.97, 7.08], [-2.45, 2.16, 9.16], [-0.19, 10.93, 8.84], [1.76, 8.96, 9.68], [-0.28, 9.03, 11.49], [-1.78, 2.24, 11.33], [-2.26, 2.26, 13.55], [-0.0, 11.28, 13.55], [2.26, 9.02, 13.55], [-0.0, 9.02, 15.81], [-2.26, 2.26, 15.81], [-2.26, 2.26, 18.07], [-0.0, 11.28, 18.07], [2.26, 9.02, 18.07], [-0.0, 9.02, 20.32], [-2.26, 2.26, 20.32], [-2.26, 2.26, 22.58], [-0.0, 11.28, 22.58], [2.26, 9.02, 22.58], [0.29, 8.95, 24.68], [-1.68, 2.05, 24.74], [-2.39, 2.24, 26.92], [-4.45, 2.31, 25.77], [1.9, 9.15, 27.08], [-2.62, 4.28, 50.52], [2.13, 9.68, 50.52], [-5.84, 10.75, 50.25], [0.84, 5.48, 50.25], [-2.5, 2.47, 49.03], [2.93, 8.21, 48.84], [1.09, 3.5, 48.83], [-0.25, 6.98, 48.63], [-8.87, 4.68, 47.42], [-0.63, 2.52, 47.42], [-1.76, 5.97, 47.15], [1.27, 8.0, 47.15], [-5.49, 11.35, 44.48], [0.49, 4.87, 44.48], [-2.9, 3.64, 44.25], [-2.11, 1.31, 44.25], [2.01, 5.85, 42.98], [-1.18, 4.63, 42.81], [0.69, 9.33, 42.8], [-0.25, 1.34, 42.63], [-1.41, 6.6, 41.37], [0.93, 7.37, 41.37], [-4.66, 13.06, 41.13], [-0.35, 3.16, 41.14], [-2.6, 4.3, 38.49], [2.11, 9.68, 38.48], [-5.84, 10.74, 38.26], [0.84, 5.47, 38.27], [-2.5, 2.48, 37.0], [2.94, 8.2, 36.82], [1.07, 3.51, 36.82], [-0.25, 6.98, 36.65], [-8.87, 4.69, 35.39], [-0.64, 2.51, 35.38], [-1.76, 5.99, 35.15], [1.27, 7.97, 35.15], [-5.53, 11.37, 32.46], [0.42, 4.91, 32.48], [-2.93, 3.63, 32.29], [-2.06, 1.32, 32.24], [2.0, 5.8, 30.99], [-1.25, 4.62, 30.81], [0.75, 9.35, 30.79], [-0.22, 1.4, 30.6], [-1.42, 6.69, 29.5], [0.97, 7.35, 29.38], [4.3, 8.65, 29.09], [-0.41, 3.22, 29.11], [-7.13, 6.54, 50.52], [-2.38, 11.94, 50.52], [-1.33, 8.49, 50.25], [-3.67, 7.73, 50.25], [-7.01, 4.73, 49.03], [-1.58, 10.47, 48.84], [-3.42, 5.76, 48.83], [-4.76, 9.24, 48.63], [-4.36, 2.43, 47.42], [-5.14, 4.77, 47.42], [-6.27, 8.22, 47.15], [-3.24, 10.25, 47.15], [-0.98, 9.1, 44.48], [-4.02, 7.12, 44.48], [-7.41, 5.89, 44.25], [-6.62, 3.56, 44.25], [-2.5, 8.11, 42.98], [-5.69, 6.89, 42.81], [-3.82, 11.59, 42.8], [-4.76, 3.6, 42.63], [-5.92, 8.85, 41.37], [-3.58, 9.62, 41.37], [-0.15, 10.81, 41.13], [-4.86, 5.42, 41.14], [-7.11, 6.55, 38.49], [-2.4, 11.93, 38.48], [-1.33, 8.49, 38.26], [-3.67, 7.73, 38.27], [-7.01, 4.73, 37.0], [-1.57, 10.45, 36.82], [-3.44, 5.77, 36.82], [-4.76, 9.23, 36.65], [-4.36, 2.43, 35.39], [-5.15, 4.77, 35.38], [-6.27, 8.25, 35.15], [-3.24, 10.23, 35.15], [-0.91, 9.1, 32.47], [-3.96, 7.15, 32.51], [-7.38, 5.94, 32.21], [-6.71, 3.55, 32.21], [-2.58, 8.31, 31.0], [-5.61, 6.89, 30.82], [-3.92, 11.66, 30.72], [-4.8, 3.59, 30.69], [-5.94, 8.82, 29.34], [-3.63, 9.71, 29.25], [-0.09, 10.84, 29.13], [-4.74, 5.4, 29.2]], "relaxed_positions_A": [[-4.63, 4.2, 7.44], [-2.38, 7.48, 7.08], [-2.45, 6.67, 9.16], [-4.7, 6.42, 8.84], [-2.76, 4.45, 9.68], [-4.79, 4.52, 11.49], [-1.78, 6.75, 11.33], [-2.26, 6.77, 13.55], [-4.51, 6.77, 13.55], [-2.26, 4.51, 13.55], [-4.51, 4.51, 15.81], [-2.26, 6.77, 15.81], [-2.26, 6.77, 18.07], [-4.51, 6.77, 18.07], [-2.26, 4.51, 18.07], [-4.51, 4.51, 20.32], [-2.26, 6.77, 20.32], [-2.26, 6.77, 22.58], [-4.51, 6.77, 22.58], [-2.26, 4.51, 22.58], [-4.48, 4.61, 24.53], [-2.82, 6.78, 24.9], [-2.17, 6.74, 26.96], [-4.57, 7.38, 27.14], [-2.24, 4.39, 26.52], [-4.63, 8.71, 7.44], [-2.38, 11.99, 7.08], [-2.45, 11.18, 9.16], [-4.7, 10.93, 8.84], [-2.76, 8.96, 9.68], [-4.79, 9.03, 11.49], [-1.78, 11.26, 11.33], [-2.26, 11.28, 13.55], [-4.51, 11.28, 13.55], [-2.26, 9.02, 13.55], [-4.51, 9.02, 15.81], [-2.26, 11.28, 15.81], [-2.26, 11.28, 18.07], [-4.51, 11.28, 18.07], [-2.26, 9.02, 18.07], [-4.51, 9.02, 20.32], [-2.26, 11.28, 20.32], [-2.26, 11.28, 22.58], [-4.51, 11.28, 22.58], [-2.26, 9.02, 22.58], [-4.54, 9.02, 24.72], [-2.99, 11.21, 24.73], [-2.08, 11.23, 26.77], [-4.77, 10.91, 27.33], [-1.85, 9.11, 26.67], [-4.63, 13.22, 7.44], [-6.89, 7.48, 7.08], [-6.96, 6.67, 9.16], [-0.19, 1.91, 8.84], [-7.27, 4.45, 9.68], [4.23, 9.03, 11.49], [-6.29, 6.75, 11.33], [-6.77, 6.77, 13.55], [0.0, 2.26, 13.55], [-6.77, 4.51, 13.55], [0.0, 0.0, 15.81], [-6.77, 6.77, 15.81], [-6.77, 6.77, 18.07], [0.0, 2.26, 18.07], [-6.77, 4.51, 18.07], [0.0, 0.0, 20.32], [-6.77, 6.77, 20.32], [-6.77, 6.77, 22.58], [0.0, 2.26, 22.58], [-6.77, 4.51, 22.58], [-8.88, 4.53, 24.62], [-6.42, 6.38, 24.75], [-6.66, 6.8, 26.95], [0.29, 1.88, 26.78], [-6.62, 4.3, 26.77], [-0.12, 4.2, 7.44], [2.13, 7.48, 7.08], [2.06, 6.67, 9.16], [-0.19, 6.42, 8.84], [1.76, 4.45, 9.68], [-0.28, 4.52, 11.49], [2.73, 6.75, 11.33], [2.26, 6.77, 13.55], [0.0, 6.77, 13.55], [2.26, 4.51, 13.55], [0.0, 4.51, 15.81], [2.26, 6.77, 15.81], [2.26, 6.77, 18.07], [0.0, 6.77, 18.07], [2.26, 4.51, 18.07], [0.0, 4.51, 20.32], [2.26, 6.77, 20.32], [2.26, 6.77, 22.58], [0.0, 6.77, 22.58], [2.26, 4.51, 22.58], [-0.11, 4.29, 24.64], [2.6, 7.31, 24.8], [2.05, 6.69, 26.86], [-0.05, 6.64, 25.99], [2.08, 4.52, 26.12], [-0.12, 8.71, 7.44], [-2.38, 2.97, 7.08], [-2.45, 2.16, 9.16], [-0.19, 10.93, 8.84], [1.76, 8.96, 9.68], [-0.28, 9.03, 11.49], [-1.78, 2.24, 11.33], [-2.26, 2.26, 13.55], [0.0, 11.28, 13.55], [2.26, 9.02, 13.55], [0.0, 9.02, 15.81], [-2.26, 2.26, 15.81], [-2.26, 2.26, 18.07], [0.0, 11.28, 18.07], [2.26, 9.02, 18.07], [0.0, 9.02, 20.32], [-2.26, 2.26, 20.32], [-2.26, 2.26, 22.58], [0.0, 11.28, 22.58], [2.26, 9.02, 22.58], [0.27, 8.97, 24.65], [-1.68, 2.02, 24.74], [-2.37, 2.25, 26.89], [-4.45, 2.34, 25.8], [1.82, 9.15, 27.1], [-2.63, 4.28, 50.44], [2.12, 9.68, 50.44], [-5.85, 10.74, 50.17], [0.83, 5.47, 50.17], [-2.51, 2.47, 48.94], [2.92, 8.21, 48.75], [1.08, 3.5, 48.75], [-0.25, 6.98, 48.55], [-8.88, 4.68, 47.34], [-0.64, 2.51, 47.33], [-1.77, 5.96, 47.07], [1.26, 7.99, 47.07], [-5.5, 11.35, 44.4], [0.49, 4.86, 44.4], [-2.91, 3.63, 44.16], [-2.12, 1.3, 44.17], [2.0, 5.85, 42.9], [-1.19, 4.63, 42.73], [0.68, 9.33, 42.72], [-0.26, 1.34, 42.55], [-1.42, 6.59, 41.29], [0.92, 7.36, 41.29], [-4.66, 13.06, 41.05], [-0.36, 3.15, 41.06], [-2.61, 4.29, 38.41], [2.1, 9.67, 38.4], [-5.85, 10.74, 38.18], [0.83, 5.47, 38.19], [-2.51, 2.47, 36.92], [2.94, 8.19, 36.74], [1.07, 3.51, 36.74], [-0.25, 6.97, 36.57], [-8.88, 4.68, 35.3], [-0.65, 2.51, 35.3], [-1.77, 5.99, 35.06], [1.27, 7.97, 35.07], [-5.53, 11.37, 32.37], [0.39, 4.88, 32.41], [-2.95, 3.6, 32.23], [-2.05, 1.31, 32.16], [1.99, 5.78, 30.94], [-1.29, 4.62, 30.76], [0.78, 9.33, 30.69], [-0.21, 1.4, 30.51], [-1.43, 6.69, 29.43], [0.94, 7.3, 29.31], [4.34, 8.65, 29.0], [-0.45, 3.25, 29.04], [-7.14, 6.53, 50.44], [-2.39, 11.93, 50.44], [-1.34, 8.49, 50.17], [-3.68, 7.73, 50.17], [-7.02, 4.72, 48.94], [-1.59, 10.46, 48.75], [-3.43, 5.75, 48.75], [-4.76, 9.23, 48.55], [-4.37, 2.42, 47.34], [-5.15, 4.77, 47.33], [-6.28, 8.22, 47.07], [-3.25, 10.25, 47.07], [-0.99, 9.09, 44.4], [-4.03, 7.11, 44.4], [-7.42, 5.89, 44.16], [-6.63, 3.56, 44.17], [-2.51, 8.1, 42.9], [-5.7, 6.88, 42.73], [-3.83, 11.58, 42.72], [-4.77, 3.59, 42.55], [-5.93, 8.85, 41.29], [-3.59, 9.62, 41.29], [-0.15, 10.8, 41.05], [-4.87, 5.41, 41.06], [-7.12, 6.54, 38.41], [-2.41, 11.93, 38.4], [-1.34, 8.48, 38.18], [-3.68, 7.72, 38.19], [-7.02, 4.73, 36.92], [-1.57, 10.45, 36.74], [-3.44, 5.76, 36.74], [-4.76, 9.23, 36.57], [-4.37, 2.43, 35.3], [-5.16, 4.76, 35.3], [-6.28, 8.24, 35.06], [-3.24, 10.22, 35.07], [-0.88, 9.1, 32.37], [-3.95, 7.15, 32.45], [-7.38, 5.91, 32.15], [-6.72, 3.54, 32.14], [-2.57, 8.32, 30.93], [-5.61, 6.88, 30.77], [-3.91, 11.64, 30.63], [-4.8, 3.56, 30.61], [-5.96, 8.8, 29.3], [-3.67, 9.68, 29.16], [-0.08, 10.82, 29.05], [-4.75, 5.39, 29.14]], "largest_force_eV_per_A": 0.061}, "notes_on_the_results": {"warnings": ["The joined cell has rearranged, moving an atom of F in KHgF₃ by 1.3 Å, and another search could end elsewhere.", "In the joined cell, through much of the slab of KHgF₃, some distances between neighbours have changed by about 0.5 Å beyond any strain, so it may no longer have the structure that is named."]}, "run_times": ["structure search with the learned potential PET-MAD and D3 (221 atoms): 1,280 s on 16 vCPUs (AMD EPYC).", "r²SCAN+rVV10 potentials and edges of a bulk crystal in our DFT code, 2 runs (5 to 24 atoms): 4 to 32 s each on 16 vCPUs (AMD EPYC, Intel Xeon).", "HSE06 band edges of a bulk crystal in our DFT code (5 atoms): 11 s on 16 vCPUs (Intel Xeon).", "HSE06 band edges of a bulk crystal in our DFT code (24 atoms): 33 s on 60 vCPUs (Intel Xeon).", "r²SCAN+rVV10 relaxation of a slab in our DFT code, 5 runs (96 to 221 atoms): 121 to 2,085 s each on 16 vCPUs (AMD EPYC, Intel Xeon).", "r²SCAN+rVV10 single point of a slab in our DFT code, 5 runs (96 to 221 atoms): 44 to 312 s each on 16 vCPUs (AMD EPYC)."]}